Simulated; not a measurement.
{"property": "nucleation of a metal on a surface: a small cluster, flat against heaped", "metal": "Mg", "atoms": 3, "substrate": "monolayer 1T-PtSe₂", "series": ["Mg clusters on monolayer 1T-PtSe₂, by the number of atoms", "Clusters of 3 atoms on monolayer 1T-PtSe₂, by the metal", "Clusters of 3 Mg atoms, by the substrate"], "slab": "It's one free-standing layer. Its cell has 48 atoms.", "method": "Plane-wave PAW DFT, with a dipole correction, a 2×2 k-mesh and 0.03 eV of Gaussian smearing, from which the energies are extrapolated to none. r²SCAN+rVV10 (cutoff 570 eV) chose the structures. PBEsol (420 eV) and rev-vdW-DF2 (420 eV) relaxed those again wherever they give a value, with no wider search. Each of these has its own lattice constant. In the DFT code each final energy had a search for lower electronic states with collinear spins, which doesn't try every magnetic order. There is no spin–orbit, zero-point or thermal term, and no vibrations were calculated. The free atom is in each method's lowest state, which needn't be the real atom's.", "search": "The learned potentials PET-MAD-S v1.6.0 and PET-OMat-S v1.0.0 (with D3) and a third one relaxed 370 random, grown and altered starts, and any that split or came within 4.3 Å of its periodic image was dropped. r²SCAN+rVV10 at 450 eV on a 1×1 k-mesh shifted off Γ began to relax 18 of their low structures, and went on with 9, of which 4 had the full settings. A potential also chose some of the relaxations' steps, but every structure here ends on DFT's own forces (at most 0.06 eV/Å, or 0.08 in the other relaxed methods).", "definitions": "A cluster is heaped if an atom sits on top of others, or stands over 1.2 Å above one and clearly further from the slab, so an upright one counts. Any other is called flat, and can be tilted, puckered or even three-dimensional. Either may be a saddle. One under which a bond of the slab has parted counts apart, as reacted. Reactions, alloying and defects weren't searched for. But for their difference, the energies are of the lower of flat and heaped, and a positive binding is a gain.", "known_errors": "This method missed our own marks against measurements. In r²SCAN+rVV10, dimers' binding on metals had a median error of 47% (0.09 eV; always guessing the measured median gives 34%), too strong in 6 of 14, with the right sign in 10 of 11 changes over 0.1 eV. Lone atoms' binding, nearly all on metals, had a median error of 26% (0.53 eV; always guessing the measured median gives 15%), too strong in 21 of 26, with the right sign in 48 of 62 changes over 0.1 eV. Whether the flat cluster of six is the lower gave the observed wetting in 50 of 59 pairs, and wrongly said 'wets' in 9 and 'does not wet' in 0, while guessing that metals alone are wetted gets 50. No nitride, silica or passivated face was among these. A search of twice the effort from another seed, on 25 random pairs of this sort, ended over 0.1 eV lower for 8 of 129 structures and as much higher for 1 (by at most 1.2 eV, or 11% of that one's binding against free atoms). It found 6 forms that the first hadn't, and missed 3. With a denser mesh (and a metal one layer thicker) or a wider sheet, the binding per atom of 12 clusters of four against free atoms moved by at most 0.09 eV (2%). Heaped less flat moved by at most 0.11 eV (10% of its mean size), but for one case whose new search missed the lowest heap, by 2.0 eV.", "doubts": ["Some of these results are doubtful; see the notes after them."], "energies_eV": {"heaped less flat, for the whole cluster (positive if flat is lower)": {"r²SCAN+rVV10": 0.12, "PBEsol": 0.32, "rev-vdW-DF2": 0.19}, "binding per atom, against lone adatoms": {"r²SCAN+rVV10": 0.1, "PBEsol": 0.1, "rev-vdW-DF2": 0.05}, "binding of the last atom, against a lone adatom": {"r²SCAN+rVV10": 0.3, "PBEsol": 0.3, "rev-vdW-DF2": 0.18}, "energy per atom over the bulk metal": {"r²SCAN+rVV10": 0.73, "PBEsol": 0.66, "rev-vdW-DF2": 0.52}, "binding per atom, against free atoms": {"r²SCAN+rVV10": 1.09, "PBEsol": 1.06, "rev-vdW-DF2": 0.85}}, "agreement_on_the_sign": {"heaped less flat, for the whole cluster (positive if flat is lower)": "all 3 methods agree", "binding per atom, against lone adatoms": "all 3 methods agree"}, "reacted_over_the_lowest_intact_in_r²SCAN+rVV10_eV": -4.29, "structures_in_r²SCAN+rVV10": {"surface_cell_ang": [[14.74, 0.0], [7.37, 12.76]], "flat": {"shape": "planar", "raised_atoms": 0, "distances_between_neighbours_ang": [3.35, 3.35, 3.36], "each_atom's_nearest_in_the_slab_ang": ["Se 2.65, Se 2.65, Se 2.90", "Se 2.65, Se 2.65, Se 2.89", "Se 2.65, Se 2.65, Se 2.89"], "heights_over_the_clean_slab's_highest_atom_but_H_ang": [1.81, 1.8, 1.8], "largest_move_of_a_slab_atom_but_H_ang": 0.24, "bader_charge_e": 3.08, "atoms'_Hirshfeld_moments_muB": [0.0, 0.0, 0.0], "moment_of_the_cell_muB": 0.0, "highest_filled_and_lowest_empty_level_on_the_mesh_from_the_vacuum_eV": [-4.1, -3.77], "binding_within_the_cluster_lifted_off_and_frozen_eV": 0.6, "binding_of_that_frozen_cluster_to_the_slab_eV": 2.66, "distance_to_its_periodic_image_ang": 11.4, "atoms_from_its_middle_ang": ["Mg -1.67 -0.97 0.00", "Mg 1.67 -0.97 0.00", "Mg 0.00 1.94 0.00"], "nearest_slab_atoms_ang": ["Se -1.94 1.11 -1.61", "Se -0.01 -2.24 -1.61", "Se 1.93 1.12 -1.61", "Se 0.00 4.23 -1.76", "Se 3.66 -2.12 -1.76", "Se -3.67 -2.12 -1.76"]}, "heaped": {"shape": "planar", "raised_atoms": 1, "distances_between_neighbours_ang": [2.91, 3.03], "each_atom's_nearest_in_the_slab_ang": ["Se 3.28", "Se 2.70, Se 2.70, Se 2.71", "Se 2.64, Se 2.65, Se 2.65, Pt 2.86"], "heights_over_the_clean_slab's_highest_atom_but_H_ang": [3.57, 1.91, 1.43], "largest_move_of_a_slab_atom_but_H_ang": 0.44, "atoms'_Hirshfeld_moments_muB": [0.0, 0.0, 0.0], "moment_of_the_cell_muB": 0.0, "highest_filled_and_lowest_empty_level_on_the_mesh_from_the_vacuum_eV": [-4.02, -3.87], "binding_within_the_cluster_lifted_off_and_frozen_eV": 0.23, "binding_of_that_frozen_cluster_to_the_slab_eV": 2.91, "distance_to_its_periodic_image_ang": 11.0, "atoms_from_its_middle_ang": ["Mg 0.07 -0.04 1.26", "Mg -2.00 1.16 -0.39", "Mg 1.94 -1.12 -0.87"], "nearest_slab_atoms_ang": ["Se -0.12 0.07 -2.01", "Se 2.06 -3.31 -2.35", "Se 3.89 -0.13 -2.35", "Se -1.75 3.15 -2.20", "Se -3.60 -0.06 -2.20", "Pt 2.08 -1.20 -3.72"]}, "reacted": {"shape": "planar", "distances_between_neighbours_ang": [2.97, 2.98, 2.98], "each_atom's_nearest_in_the_slab_ang": ["Se 2.49, Se 2.59, Se 2.59, Pt 2.70, Pt 2.70", "Se 2.49, Se 2.59, Se 2.59, Pt 2.70, Pt 2.70", "Se 2.49, Se 2.59, Se 2.59, Pt 2.70, Pt 2.70"], "heights_over_the_clean_slab's_highest_atom_but_H_ang": [0.68, 0.68, 0.68], "slab_bonds_parted": {"Pt–Se": 3}, "largest_move_of_a_slab_atom_but_H_ang": 2.49, "bader_charge_e": 4.93, "atoms'_Hirshfeld_moments_muB": [0.0, 0.0, 0.0], "moment_of_the_cell_muB": 0.0, "highest_filled_and_lowest_empty_level_on_the_mesh_from_the_vacuum_eV": [-5.14, -4.46], "distance_to_its_periodic_image_ang": 11.8, "atoms_from_its_middle_ang": ["Mg -1.49 0.86 0.00", "Mg 0.00 -1.72 0.00", "Mg 1.49 0.86 0.00"], "nearest_slab_atoms_ang": ["Se 0.00 0.00 1.81", "Se 1.94 -3.30 -0.64", "Se -1.89 3.33 -0.64", "Se 3.83 -0.03 -0.64", "Se 1.89 3.33 -0.64", "Se -1.94 -3.30 -0.64", "Se -3.83 -0.03 -0.64", "Pt -1.89 -1.09 -1.83", "Pt 0.00 2.18 -1.83", "Pt 1.89 -1.09 -1.83", "Se -1.75 1.01 -3.11", "Se 0.00 -2.02 -3.12", "Se 1.75 1.01 -3.12", "Pt 0.00 -4.27 -1.99", "Pt -3.70 2.14 -1.99", "Pt 3.70 2.14 -1.99"]}}, "lone_adatom": {"binding_against_the_free_atom_eV": {"r²SCAN+rVV10": 0.99, "PBEsol": 0.96, "rev-vdW-DF2": 0.81}, "in_r²SCAN+rVV10": {"each_atom's_nearest_in_the_slab_ang": ["Se 2.60, Se 2.60, Se 2.60"], "heights_over_the_clean_slab's_highest_atom_but_H_ang": [1.56], "largest_move_of_a_slab_atom_but_H_ang": 0.15, "bader_charge_e": 1.26, "atoms'_Hirshfeld_moments_muB": [0.0], "moment_of_the_cell_muB": 0.0, "highest_filled_and_lowest_empty_level_on_the_mesh_from_the_vacuum_eV": [-4.33, -3.99]}}, "free_atom's_unpaired_electrons": {"r²SCAN+rVV10": 0.0, "PBEsol": 0.0, "rev-vdW-DF2": 0.0, "HSE06+D3(BJ)": 0.0}, "bulk_metal_cohesive_energy_eV": {"r²SCAN+rVV10": 1.82, "PBEsol": 1.72, "rev-vdW-DF2": 1.37}, "clean_slab_in_r²SCAN+rVV10": {"band_edges_from_the_vacuum_on_a_3x3_mesh_through_Gamma_eV": [-5.95, -4.36]}, "other_runs": "Those of the lone adatom, the clean slab and the other references are in this pair's record of two atoms, and each smaller cluster's in its own.", "notes_on_the_results": {"doubts": ["With 3 Mg a reacted structure lies lower in r²SCAN+rVV10, so the intact ones that the energies use are only metastable."]}, "run_times": ["relaxations with a learned potential, and not DFT, 4 runs (51 atoms): 1 to 8 s each on one shared H100.", "search for a cluster's structures on the learned potential PET-MAD-S v1.6.0 (51 atoms): 121 s on 8 vCPUs (Intel Xeon).", "search for a cluster's structures on the learned potential PET-OMat-S v1.0.0 (51 atoms): 159 s on 8 vCPUs (Intel Xeon).", "r²SCAN+rVV10 points of a first look at a cluster, in the DFT code, 7 runs (51 atoms): 12 to 15 s each on one H100.", "r²SCAN+rVV10 points of a first look at a cluster (first steps chosen on PET-MAD-S v1.6.0, corrected to them), in the DFT code, 5 runs (51 atoms): 20 to 39 s each on one H100.", "r²SCAN+rVV10 points of a first look at a cluster (first steps chosen on PET-OMat-S v1.0.0, corrected to them), in the DFT code, 6 runs (51 atoms): 17 to 19 s each on one H100.", "r²SCAN+rVV10 points that relax a cluster (first steps chosen on PET-OMat-S v1.0.0, corrected to them), in the DFT code, 4 runs (51 atoms): 17 to 50 s each on one H100.", "r²SCAN+rVV10 points that relax a cluster, in the DFT code, 4 runs (51 atoms): 8 to 17 s each on one H100.", "r²SCAN+rVV10 points that relax a cluster (first steps chosen on PET-MAD-S v1.6.0, corrected to them), in the DFT code (51 atoms): 28 s on one H100.", "r²SCAN+rVV10 points that relax a cluster, with the search for lower states (first steps chosen on PET-OMat-S v1.0.0, corrected to them), in the DFT code (51 atoms): 42 s on one H100.", "r²SCAN+rVV10 points that relax a cluster, with the search for lower states, in the DFT code, 3 runs (51 atoms): 35 to 44 s each on one H100.", "PBEsol points that relax a cluster, with the search for lower states (first steps chosen on PET-OMat-S v1.0.0, corrected to them), in the DFT code (51 atoms): 23 s on one H100.", "rev-vdW-DF2 points that relax a cluster, with the search for lower states (first steps chosen on PET-OMat-S v1.0.0, corrected to them), in the DFT code (51 atoms): 25 s on one H100.", "r²SCAN+rVV10 single points of a cluster lifted off its slab, with the search for lower states, in the DFT code, 2 runs (3 atoms): 10 to 18 s each on one H100.", "PBEsol points that relax a cluster, with the search for lower states, in the DFT code (51 atoms): 17 s on one H100.", "rev-vdW-DF2 points that relax a cluster, with the search for lower states, in the DFT code (51 atoms): 18 s on one H100."]}